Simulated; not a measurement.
{"series": "Local modes of N_S–Ta_Mo in bulk 2H-MoS₂, by charge", "what_changes": "the charge", "about": "These values are gathered from the members' own records, and the series may have further members that aren't given here. A pair of members is compared in the methods that have both. The methods disagree on it if two put it in opposite orders, each by more than any stated margin, and it's otherwise too close to tell if one is within that margin. Signs are counted likewise. A percentage is null where the mean size is within the margin. Agreement between methods doesn't show that they're right.", "quantities": [{"quantity": "the harmonic wavenumber of the highest local vibrational mode of the defect's light atoms and their neighbours, in cm⁻¹", "methods_and_checks": ["Plane-wave PAW DFT in VASP, by finite displacements, in cells of 64 to 224 sites. Each method relaxes the defect itself, on one fixed lattice. A mode counts as local only outside the host's phonon bands, so a defect with none may still vibrate faster than one whose mode lies in a gap between them. Another method's value is for the mode that is highest in r²SCAN, though it may not be that method's own highest. It's r²SCAN's value times their ratio, which may be from a smaller cell or fewer k-points. A small v is a vacancy. For modes of heavier atoms, r²SCAN passed a check against 45 measured lines in semiconductors, with none in an oxide. It found no mode for one. Its harmonic values of the rest were 2.0% off on average and 9% at worst, and its changes between defects in one host were 8% off, with the right sign in 269 of the 270 that were over 3%. HSE06 was about 2% off, and PBEsol and RPBE 3 to 4% too low."], "members": [{"member": "-1", "note": "In r²SCAN it lies 27% above the host's phonon bands. The light atom with the largest share is N (91%), which is nearest to Mo at 2.01 Å and Mo at 2.01 Å.", "r²SCAN": 606.0, "HSE06": 614.0, "PBEsol": 593.0, "RPBE": 586.0}, {"member": "0", "note": "In r²SCAN it lies 29% above the host's phonon bands. The light atom with the largest share is N (93%), which is nearest to Mo at 1.99 Å and Mo at 2.00 Å.", "r²SCAN": 616.0, "HSE06": 623.0, "PBEsol": 607.0, "RPBE": 599.0}], "agreement": {"margin": 10.0, "all methods": {"on_each_member's_sign": {"agree": 2, "disagree": 0}, "on_each_pair's_order": {"agree": 0, "disagree": 0, "too_close_to_tell": 1}}, "HSE06 against r²SCAN": {"on_each_member's_sign": {"agree": 2, "disagree": 0}, "on_each_pair's_order": {"agree": 0, "disagree": 0, "too_close_to_tell": 1}, "mean_difference": 7.5, "mean_absolute_difference_as_percent_of_the_mean_size": 1.2, "mean_absolute_difference_in_changes_between_members_as_percent_of_their_mean_size": null}, "PBEsol against r²SCAN": {"on_each_member's_sign": {"agree": 2, "disagree": 0}, "on_each_pair's_order": {"agree": 0, "disagree": 0, "too_close_to_tell": 1}, "mean_difference": -11.0, "mean_absolute_difference_as_percent_of_the_mean_size": 1.8, "mean_absolute_difference_in_changes_between_members_as_percent_of_their_mean_size": null}, "RPBE against r²SCAN": {"on_each_member's_sign": {"agree": 2, "disagree": 0}, "on_each_pair's_order": {"agree": 0, "disagree": 0, "too_close_to_tell": 1}, "mean_difference": -18.5, "mean_absolute_difference_as_percent_of_the_mean_size": 3.0, "mean_absolute_difference_in_changes_between_members_as_percent_of_their_mean_size": null}}}]}